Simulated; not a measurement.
{"reaction": "InF3 + SiH2 → In(SiH2F)F2", "what": "Insertion in the gas: SiH2 inserts into the In–F bond.", "about": "One reaction of two uncharged molecules in the gas. The first is a precursor for atomic layer or chemical vapour deposition, a fragment of one or the product of its earlier exchanges, and the other a co-reactant, etchant, by-product or radical that it may meet. Such reactions run where doses overlap, and are only analogues of those on a surface. The reaction was listed by rule, so the same pair may react faster in another way, and its molecules may never have been made. Each is taken as a monomer, though some, such as BH3 and many of Al's, dimerise. Formulas show which atoms are joined, and no multiple bonds.", "method": {"program": "PySCF 2.15.1, in Gaussian basis sets with density fitting. Elements beyond Kr have scalar-relativistic core potentials, and lighter ones no relativity.", "search": "The learned potential OrbMol-v2 searched each molecule's shapes, conformers and spins. It sought the path from random guesses with the bonds half made, and by drawing the free molecules together, and followed each saddle down on both sides. Isomers of one complex are taken to interconvert freely.", "structures": "The lowest few forms of each molecule and the lowest path's saddles were relaxed in ωB97X-D3(BJ), in def2-TZVP with def2-SVP on C and H. So were that path's intermediates, and the reactants' complex and the deepest one where the potential binds them by over 34 kJ/mol, in one whole spin. That functional also gave the harmonic vibrations (by finite differences), the dipoles, the Mayer bond orders and the Hirshfeld charges, whose free atoms are spherical, spin-restricted Hartree–Fock ones.", "energies": "Single points on those structures in def2-TZVPD, with no counterpoise correction. ωB97M-V is the main method, and each molecule has the spin that is lowest in it. Open shells are unrestricted, and so is a singlet saddle, pair's complex or molecule with a partly filled d shell, where ωB97X-D3(BJ) finds that lower. Those states were tested for stability only in that functional, from which the others start. The d⁰ molecules of Cr, Ru and Os were tested too, unless a doubt says otherwise, but are taken as open shells only where all four functionals prefer that by 8 kJ/mol or more, since exact exchange favours it. Other singlet molecules are restricted and untested. r²SCAN has no exact exchange, and usually puts barriers too low. Spin–orbit coupling is left out, but for the levels of free O, OH and halogen atoms, which are from separate first-order PBE0 runs in our DFT code.", "CCSD(T)": "On restricted Hartree–Fock orbitals with a frozen core, in def2-TZVPP, plus MP2's change on going to def2-QZVPP. It isn't extrapolated to a complete basis. Transition metals' outer s and p shells, and the d shells of Ga to Br and In to I, are correlated in these valence bases with no counterpoise correction, which overbinds their saddles and complexes (by up to 26 kJ/mol, or 39%, in a few tests in MP2).", "thermal_terms": "Ideal gases at 1 bar, of rigid rotors with unscaled harmonic vibrations, each in one conformer. The entropy of modes under about 100 cm⁻¹ is damped by Grimme's formula. All the methods share these terms.", "rates": "Transition-state theory from the free reactants over each saddle, with Eckart's tunnelling. That is in series with their meeting, as hard spheres 5 Å across, and with the products' parting, by detailed balance with such a meeting (or for a single product, with its falling apart at kT/h). They're forward rates, in the limit of high pressure, with any complex in a steady state. An error of 10 kJ/mol changes one eightfold at 300 °C. The shared entropies' error can be tenfold too, and isn't in the spread."}, "known_errors": ["Against measurements on small molecules, ωB97M-V missed three of our five marks. Its reaction enthalpies are off by 7 kJ/mol on average (8%) in 27 cases with no transition metal, which passed, and by 20 (24%) in 14 with one, which missed. Its 16 rates of abstraction are off threefold on average, which passed. Its 12 other rates are off twentyfold, and their changes between like cases by 106%, which missed. The worst are its only two of transition metals: Ti(NMe2)4 with NH3 is ten million times too slow, for no known reason, and Fe(CO)4 with H2, which changes spin, 20,000 times too fast. Its 20 activation energies are off by 7 kJ/mol (42%), which missed. In that order CCSD(T), which lacks that Ti case, is off by 6%, 16%, elevenfold, eightfold and 21%. Four more cases have no calculated rate. Nearly all the rates are of silanes and germanes, and none is of Mo, W, Ru, Rh or Ir, nor of an exchange between centres, a silylation, an addition to an oxo or a transfer of O.", "In 47 random cases with a rate, most of them small, a separate search from other random starts gave one over ten times higher in 1 (2%), by 300,000 times, and over ten times lower in 2.", "DFT refines only the potential's lowest saddle for a stage, unless that fails. "], "molecules": {"InF3": {"spin": "singlet", "reacting_bonds": ["In–F 1.92 Å, order 0.91"], "charges_e": ["In +0.99"], "dipole_D": 0.01, "symmetry_number": 6}, "SiH2": {"spin": "singlet", "dipole_D": 0.27, "symmetry_number": 2}, "In(SiH2F)F2": {"spin": "singlet", "reacting_bonds": ["In–Si 2.53 Å, order 0.93", "Si–F 1.60 Å, order 1.09"], "charges_e": ["In +0.69", "Si +0.34"], "dipole_D": 4.3, "symmetry_number": 1}}, "the_parted_bond_in_the_product": "In–F 3.39 Å, order 0.00", "reaction_enthalpy_at_298_K_kJ_mol": {"ωB97M-V": -353.4, "PW6B95-D3(BJ)": -366.0, "PBE0-D3(BJ)": -373.0, "r²SCAN-D4": -379.5, "CCSD(T)": -352.5, "range": "27.0 kJ/mol, 7% of their mean size", "signs": "agree"}, "of_which_zero_point_kJ_mol": 17.9, "reaction_entropy_at_298_K_J_mol_K": -138.7, "ωB97M-V_reaction_free_energy_at_1_bar_kJ_mol": {"100 °C": -301.1, "200 °C": -286.3, "300 °C": -271.5, "400 °C": -256.7}, "paths": [{"whole_spin": "singlet", "tries": 64, "path": "The lowest found. A lower one may exist.", "stages": [{"no_barrier": "On the potential the free reactants can fall together into the product with no barrier. ωB97X-D3(BJ) single points at 23 places on that approach, from +0 to -398 kJ/mol over those molecules in their lowest spins, show none over 4 kJ/mol, though one between two of them wouldn't show, and that functional and basis tend to bind more than ωB97M-V does."}]}], "rates": {"no_saddle": "The methods enter only by the reaction's free energy, so their agreement says nothing of the rate's error.", "°C": [100, 200, 300, 400], "log10_rate_constant_cm3_per_molecule_and_s": {"hard spheres": [-9.4, -9.3, -9.3, -9.2]}, "ωB97M-V_log10_chance_per_collision": [0.0, 0.0, 0.0, 0.0], "ωB97M-V_limited_at_300_°C_by": "the reactants' meeting, so this is only a ceiling, and the need to line up can make the real rate far lower"}, "doubts": ["A single product has to lose its energy in collisions, so at a reactor's low pressure the rate can be far lower, or the product may fall apart in another way."], "run_times": ["search over shapes, conformers and spins, with the learned potential OrbMol-v2, 3 runs (3 to 7 atoms): 13 to 21 s each on 4 vCPUs (AMD EPYC, Intel Xeon).", "ωB97X-D3(BJ) relaxations and vibrations, and single points in four functionals, in PySCF, 2 runs (3 to 4 atoms): 13 to 51 s each on 4 vCPUs (AMD EPYC).", "ωB97X-D3(BJ) relaxations and vibrations, and single points in four functionals, in PySCF (7 atoms): 148 s on 8 vCPUs (AMD EPYC).", "search for a reaction's path, with the learned potential OrbMol-v2 (7 atoms): 62 s on 16 vCPUs (Intel Xeon).", "ωB97X-D3(BJ) single points along a path, in PySCF (7 atoms): 106 s on 8 vCPUs (AMD EPYC).", "ωB97X-D3(BJ) relaxation of a complex, in PySCF (7 atoms): 374 s on 8 vCPUs (AMD EPYC).", "CCSD(T) in a triple-zeta basis, and MP2 in that and a quadruple-zeta one, in PySCF, 2 runs (3 to 4 atoms): 7 to 72 s each on 4 vCPUs (AMD EPYC).", "CCSD(T) in a triple-zeta basis, and MP2 in that and a quadruple-zeta one, in PySCF (7 atoms): 331 s on 8 vCPUs (AMD EPYC)."]}